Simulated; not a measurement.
{"series": "Mg clusters on monolayer WSe₂", "what_changes": "the number of atoms", "about": "These values are gathered from the members' own records, and the series may have further members that aren't given here. A pair of members is compared in the methods that have both. The methods disagree on it if two put it in opposite orders, each by more than any stated margin, and it's otherwise too close to tell if one is within that margin. Signs are counted likewise. A percentage is null where the mean size is within the margin. Agreement between methods doesn't show that they're right.", "quantities": [{"quantity": "heaped less flat, for the whole cluster (positive if flat is lower), in eV", "methods_and_checks": ["Slab DFT in our DFT code, on the lowest flat and heaped clusters that a search with learned potentials and DFT found. Each semilocal method relaxed those, and any hybrid's or VASP's values are single points. A positive binding is a gain. One that breaks or much stretches a bond of the slab counts as reacted, and is used only where no other was found, or where most clusters react. A cluster is heaped if an atom sits on top of others, or stands over 1.2 Å above one and clearly further from the slab, so an upright one counts. Any other is called flat, and can be tilted, puckered or even three-dimensional. Either may be a saddle. This method missed our own marks against measurements. In r²SCAN+rVV10, dimers' binding on metals had a median error of 47% (0.09 eV; always guessing the measured median gives 34%), too strong in 6 of 14, with the right sign in 10 of 11 changes over 0.1 eV. Lone atoms' binding, nearly all on metals, had a median error of 26% (0.53 eV; always guessing the measured median gives 15%), too strong in 21 of 26, with the right sign in 48 of 62 changes over 0.1 eV. Whether the flat cluster of six is the lower gave the observed wetting in 50 of 59 pairs, and wrongly said 'wets' in 9 and 'does not wet' in 0, while guessing that metals alone are wetted gets 50. No nitride, silica or passivated face was among these. The search can miss a form's lowest cluster, and the slab, its mesh or a sheet's cell can be too small. A search of twice the effort from another seed, on 25 random pairs whose surface mostly stays intact, ended over 0.1 eV lower for 8 of 129 structures and as much higher for 1 (by at most 1.2 eV, or 11% of that one's binding against free atoms). It found 6 forms that the first hadn't, and missed 3. With a denser mesh (and a metal one layer thicker) or a wider sheet, the binding per atom of 12 clusters of four against free atoms moved by at most 0.09 eV (2%). Heaped less flat moved by at most 0.11 eV (10% of its mean size), but for one case whose new search missed the lowest heap, by 2.0 eV."], "members": [{"member": "2 atoms", "note": "Its own record lists doubts.", "r²SCAN+rVV10": 0.29, "PBEsol": 0.33, "rev-vdW-DF2": 0.29, "HSE06+D3(BJ)": 0.38}, {"member": "3 atoms", "note": "Its heaped form is an upright chain, and not a compact mound. Its own record lists doubts.", "r²SCAN+rVV10": 0.96, "PBEsol": 1.03, "rev-vdW-DF2": 0.85}, {"member": "4 atoms", "note": "Its own record lists doubts.", "r²SCAN+rVV10": -0.02, "PBEsol": 0.03, "rev-vdW-DF2": 0.08, "HSE06+D3(BJ)": 0.13}, {"member": "5 atoms", "note": "Its own record lists doubts.", "r²SCAN+rVV10": 0.22, "PBEsol": 0.32, "rev-vdW-DF2": 0.27}, {"member": "6 atoms", "note": "A reacted structure lies 1.0 eV lower in r²SCAN+rVV10. Its own record lists doubts.", "r²SCAN+rVV10": 0.07, "PBEsol": 0.21, "rev-vdW-DF2": 0.33, "HSE06+D3(BJ)": 0.42}], "agreement": {"margin": 0.05, "all methods": {"on_each_member's_sign": {"agree": 4, "disagree": 0, "too_close_to_tell": 1}, "on_each_pair's_order": {"agree": 7, "disagree": 1, "too_close_to_tell": 2}}, "PBEsol against r²SCAN+rVV10": {"on_each_member's_sign": {"agree": 4, "disagree": 0, "too_close_to_tell": 1}, "on_each_pair's_order": {"agree": 9, "disagree": 0, "too_close_to_tell": 1}, "mean_difference": 0.08, "mean_absolute_difference_as_percent_of_the_mean_size": 25.6, "mean_absolute_difference_in_changes_between_members_as_percent_of_their_mean_size": 11.5}, "rev-vdW-DF2 against r²SCAN+rVV10": {"on_each_member's_sign": {"agree": 4, "disagree": 0, "too_close_to_tell": 1}, "on_each_pair's_order": {"agree": 7, "disagree": 1, "too_close_to_tell": 2}, "mean_difference": 0.06, "mean_absolute_difference_as_percent_of_the_mean_size": 33.3, "mean_absolute_difference_in_changes_between_members_as_percent_of_their_mean_size": 38.5}, "HSE06+D3(BJ) against r²SCAN+rVV10": {"on_each_member's_sign": {"agree": 2, "disagree": 0, "too_close_to_tell": 1}, "on_each_pair's_order": {"agree": 2, "disagree": 0, "too_close_to_tell": 1}, "mean_difference": 0.197, "mean_absolute_difference_as_percent_of_the_mean_size": 155.3, "mean_absolute_difference_in_changes_between_members_as_percent_of_their_mean_size": 83.9}}}, {"quantity": "binding of the last atom, against a lone adatom, in eV", "methods_and_checks": ["Slab DFT in our DFT code, on the lowest flat and heaped clusters that a search with learned potentials and DFT found. Each semilocal method relaxed those, and any hybrid's or VASP's values are single points. A positive binding is a gain. One that breaks or much stretches a bond of the slab counts as reacted, and is used only where no other was found, or where most clusters react. A cluster is heaped if an atom sits on top of others, or stands over 1.2 Å above one and clearly further from the slab, so an upright one counts. Any other is called flat, and can be tilted, puckered or even three-dimensional. Either may be a saddle. This method missed our own marks against measurements. In r²SCAN+rVV10, dimers' binding on metals had a median error of 47% (0.09 eV; always guessing the measured median gives 34%), too strong in 6 of 14, with the right sign in 10 of 11 changes over 0.1 eV. Lone atoms' binding, nearly all on metals, had a median error of 26% (0.53 eV; always guessing the measured median gives 15%), too strong in 21 of 26, with the right sign in 48 of 62 changes over 0.1 eV. Whether the flat cluster of six is the lower gave the observed wetting in 50 of 59 pairs, and wrongly said 'wets' in 9 and 'does not wet' in 0, while guessing that metals alone are wetted gets 50. No nitride, silica or passivated face was among these. The search can miss a form's lowest cluster, and the slab, its mesh or a sheet's cell can be too small. A search of twice the effort from another seed, on 25 random pairs whose surface mostly stays intact, ended over 0.1 eV lower for 8 of 129 structures and as much higher for 1 (by at most 1.2 eV, or 11% of that one's binding against free atoms). It found 6 forms that the first hadn't, and missed 3. With a denser mesh (and a metal one layer thicker) or a wider sheet, the binding per atom of 12 clusters of four against free atoms moved by at most 0.09 eV (2%). Heaped less flat moved by at most 0.11 eV (10% of its mean size), but for one case whose new search missed the lowest heap, by 2.0 eV."], "members": [{"member": "2 atoms", "note": "Its own record lists doubts.", "r²SCAN+rVV10": 0.37, "PBEsol": 0.36, "rev-vdW-DF2": 0.22}, {"member": "3 atoms", "note": "Its heaped form is an upright chain, and not a compact mound. Its own record lists doubts.", "r²SCAN+rVV10": 0.71, "PBEsol": 0.71, "rev-vdW-DF2": 0.46}, {"member": "4 atoms", "note": "Its own record lists doubts.", "r²SCAN+rVV10": 0.49, "PBEsol": 0.46, "rev-vdW-DF2": 0.3}, {"member": "5 atoms", "note": "Its own record lists doubts.", "r²SCAN+rVV10": 0.76, "PBEsol": 0.73, "rev-vdW-DF2": 0.5}, {"member": "6 atoms", "note": "A reacted structure lies 1.0 eV lower in r²SCAN+rVV10. Its own record lists doubts.", "r²SCAN+rVV10": 0.69, "PBEsol": 0.67, "rev-vdW-DF2": 0.49}]}, {"quantity": "energy per atom over the bulk metal, in eV", "methods_and_checks": ["Slab DFT in our DFT code, on the lowest flat and heaped clusters that a search with learned potentials and DFT found. Each semilocal method relaxed those, and any hybrid's or VASP's values are single points. A positive binding is a gain. One that breaks or much stretches a bond of the slab counts as reacted, and is used only where no other was found, or where most clusters react. A cluster is heaped if an atom sits on top of others, or stands over 1.2 Å above one and clearly further from the slab, so an upright one counts. Any other is called flat, and can be tilted, puckered or even three-dimensional. Either may be a saddle. This method missed our own marks against measurements. In r²SCAN+rVV10, dimers' binding on metals had a median error of 47% (0.09 eV; always guessing the measured median gives 34%), too strong in 6 of 14, with the right sign in 10 of 11 changes over 0.1 eV. Lone atoms' binding, nearly all on metals, had a median error of 26% (0.53 eV; always guessing the measured median gives 15%), too strong in 21 of 26, with the right sign in 48 of 62 changes over 0.1 eV. Whether the flat cluster of six is the lower gave the observed wetting in 50 of 59 pairs, and wrongly said 'wets' in 9 and 'does not wet' in 0, while guessing that metals alone are wetted gets 50. No nitride, silica or passivated face was among these. The search can miss a form's lowest cluster, and the slab, its mesh or a sheet's cell can be too small. A search of twice the effort from another seed, on 25 random pairs whose surface mostly stays intact, ended over 0.1 eV lower for 8 of 129 structures and as much higher for 1 (by at most 1.2 eV, or 11% of that one's binding against free atoms). It found 6 forms that the first hadn't, and missed 3. With a denser mesh (and a metal one layer thicker) or a wider sheet, the binding per atom of 12 clusters of four against free atoms moved by at most 0.09 eV (2%). Heaped less flat moved by at most 0.11 eV (10% of its mean size), but for one case whose new search missed the lowest heap, by 2.0 eV."], "members": [{"member": "2 atoms", "note": "Its own record lists doubts.", "r²SCAN+rVV10": 1.37, "PBEsol": 1.23, "rev-vdW-DF2": 1.0}, {"member": "3 atoms", "note": "Its heaped form is an upright chain, and not a compact mound. Its own record lists doubts.", "r²SCAN+rVV10": 1.19, "PBEsol": 1.06, "rev-vdW-DF2": 0.88}, {"member": "4 atoms", "note": "Its own record lists doubts.", "r²SCAN+rVV10": 1.16, "PBEsol": 1.03, "rev-vdW-DF2": 0.87}, {"member": "5 atoms", "note": "Its own record lists doubts.", "r²SCAN+rVV10": 1.09, "PBEsol": 0.96, "rev-vdW-DF2": 0.81}, {"member": "6 atoms", "note": "A reacted structure lies 1.0 eV lower in r²SCAN+rVV10. Its own record lists doubts.", "r²SCAN+rVV10": 1.05, "PBEsol": 0.93, "rev-vdW-DF2": 0.78}], "agreement": {"margin": 0.04, "all methods": {"on_each_member's_sign": {"agree": 5, "disagree": 0}, "on_each_pair's_order": {"agree": 8, "disagree": 0, "too_close_to_tell": 2}}, "PBEsol against r²SCAN+rVV10": {"on_each_member's_sign": {"agree": 5, "disagree": 0}, "on_each_pair's_order": {"agree": 8, "disagree": 0, "too_close_to_tell": 2}, "mean_difference": -0.13, "mean_absolute_difference_as_percent_of_the_mean_size": 11.1, "mean_absolute_difference_in_changes_between_members_as_percent_of_their_mean_size": 5.4}, "rev-vdW-DF2 against r²SCAN+rVV10": {"on_each_member's_sign": {"agree": 5, "disagree": 0}, "on_each_pair's_order": {"agree": 8, "disagree": 0, "too_close_to_tell": 2}, "mean_difference": -0.304, "mean_absolute_difference_as_percent_of_the_mean_size": 25.9, "mean_absolute_difference_in_changes_between_members_as_percent_of_their_mean_size": 31.1}}}]}